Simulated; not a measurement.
{"what": "One Ar atom of 50 eV hits a rearranged form of amorphous Al₂O₃ with F, along the normal, as an ion from a plasma would", "aimed_at": "a point 0.1 Å from the middle of the widest gap between the top atoms", "series": "Other records change one of the energy, the projectile, the angle, the aim and the surface.", "method": "Born–Oppenheimer dynamics on r²SCAN forces from plane-wave PAW DFT in VASP, at a cutoff of 400 eV, with the PAW files Al_GW, O_GW_new, H_GW, F_GW_new and Ar_GW, the Γ point, Gaussian smearing of 0.08 eV and no dipole correction. Our script moved the atoms by velocity Verlet, with a varying time step. The slab was relaxed in r²SCAN, to forces of 0.04 eV/Å, and starts at rest, with no thermal or zero-point motion. The Ar arrives as a neutral atom with 50 eV far from the surface, and stands for an ion that has been neutralised on its way in. The atoms at the slab's back are on weak springs, with friction and a mass of at least 16 daltons, so that they take up the shock as a deep solid would. Atoms over 6.0 Å to the side of the first contact have a weaker friction, which takes up what would have spread sideways, unless the projectile has touched them or they're off their sites. Spin-polarised states are tried as atoms come loose. They're also tried every 70 steps while a bond is broken. Up to 32 more trials come every four steps while a recoil of B, C, N, O, S, Se, Mo or W that has been torn from its bonds has no moment, or has come back with a high spin (when a lower one is tried), and up to 20 of them every ten steps while a bond is broken and there's no spin. A torn recoil counts as loose. If a trial's state is lower, and the atom or group that gains the moment is loose, that gets the difference back as motion, having been pulled back by too high a state. Otherwise the difference is lost. Whatever comes clear of the slab is taken out of the cell, and its energy is corrected for the rest of its way by calculating it and the slab apart. The run ends 60 fs after the last atom had 1 eV or was on its way out, or at a limit of time or steps. It goes on for up to 510 fs after the hardest collision while a halogen, or a projectile heavier than He, is driven in and most of the energy is potential, since it may then rebound. If a bond has changed, an atom other than H is over 2 Å from its place, or the slab has gained or lost an atom, it's then relaxed with its back held, which is a sudden quench. Any fall to another spin state that VASP made by itself, between trials, counts in the total's error.", "surface": "The slab was cut from a glass that the learned potential PET-MAD-S 1.6 quenched from the melt, and that r²SCAN+rVV10 relaxed to zero stress. Its lower part is held, and carries three split water molecules. That potential placed the water, and annealed the slab, and r²SCAN+rVV10 then chose among several forms. The top's F atoms took the places of the hydroxyls from four split water molecules. This is one patch of 1.1 nm² of one glass, whose sites differ from each other and from other patches'. All that, and any count in its name, describes the surface as it was first made. A further search with nothing added, on learned potentials and then in DFT, found a rearranged form, which is the start here. Its energy against the first, in eV a cell, is -1.16 in r²SCAN+rVV10, -1.45 in RPBE and -1.20 in rev-vdW-DF2. Back bonds broken: 5 Al–O and 3 Al–F. New ones: 3 Al–F and 3 Al–O. Some F has gone into the slab, down to 3.6 Å under its top cation. A real surface needn't have this form. For this impact it was repeated sideways, to 2 times the area. The cell is Al₇₂O₁₀₆F₁₆H₁₂, over 222 Å², and 11.4 Å thick. Here only 60 atoms count as its back, and the rest are free.", "known_errors": "This is one trajectory, and no yield or mean. The first collision changes smoothly with the aim and the energy, but what leaves and what damage stays can change wholly with a shift of a few tenths of an Å, as a real surface's vibrations would bring. The surface is undamaged, where one under a plasma is soon disordered. The electrons stay in their ground state, so an ion's neutralisation energy and any heating of the electrons are left out. Along the part of its path that lies no more than 1 Å outside the slab, Lindhard and Scharff's formula puts the projectile's loss to them at 2.2 eV (4% of its energy), which is only a rough guide for so slow an atom, and ignores the slab's gap, which should lessen it. The usual cells' sizes and frictions were tested with the learned potential NEP89 and a ZBL repulsion, on 780 impacts of Ar at 25 to 75 eV on 13 surfaces, against cells of about 800 to 1,500 atoms, which for the amorphous ones were wider but no deeper. The projectile's fate was the same in 97%, and the energy that it kept differed by a mean 0.4% of the impact's. Where either cell lost an atom off its top, both lost as many in about 70%. The counts of broken bonds differed by 28% of their mean. This sort of impact hasn't been checked against measurements.", "depths": "Depths count down from the host's top, which is the highest atom of its own elements in the slab at rest, outside any loose molecule, and are negative above that. Bonds are judged by distance.", "first_atoms_near_the_line_of_flight_in_r²SCAN": [{"atom": "Al", "depth_Å": 1.35, "off_the_line_by_Å": 0.39, "bonded_to": "3 O and 1 F", "its_shortest_bond_Å": 1.69, "Bader_charge_e": 2.49}, {"atom": "O", "depth_Å": 0.87, "off_the_line_by_Å": 1.55, "bonded_to": "2 Al", "its_shortest_bond_Å": 1.69, "Bader_charge_e": -1.62}, {"atom": "O", "depth_Å": 1.13, "off_the_line_by_Å": 1.6, "bonded_to": "3 Al", "its_shortest_bond_Å": 1.78, "Bader_charge_e": -1.67}, {"atom": "O", "depth_Å": 3.12, "off_the_line_by_Å": 0.58, "bonded_to": "3 Al", "its_shortest_bond_Å": 1.75, "Bader_charge_e": -1.67}], "outcome_in_r²SCAN": "The Ar is reflected, and keeps 1.97 eV (3.9% of its energy). Nothing else leaves within 264 fs. The impact reaches the slab's back, so the slab wasn't relaxed.", "the_trajectory_in_r²SCAN": {"fs": 264, "steps": 136, "the_projectile's_greatest_depth_Å": 0.57, "its_closest_approaches_Å": {"Al": 1.35, "F": 2.26, "O": 1.84}, "falls_to_a_lower_electronic_state": ["0.02 eV at 36 fs", "0.06 eV at 90 fs"], "what_came_clear": [{"what": "Ar", "through": "the top", "clear_after_fs": 205, "kinetic_energy_far_away_eV": 1.97, "degrees_from_the_normal": 7, "turned_by_degrees": 173, "cost_of_the_rest_of_its_way_when_taken_out_eV": 0.01}], "greatest_kinetic_energy_of_one_of_the_slab's_atoms_eV": {"Al": {"in_the_trajectory": 21.05, "from_a_head-on_collision_of_two_free_atoms": 48.12}, "O": {"in_the_trajectory": 18.51, "from_a_head-on_collision_of_two_free_atoms": 40.84}, "F": {"in_the_trajectory": 0.32, "from_a_head-on_collision_of_two_free_atoms": 43.68}}, "where_the_energy_is_at_the_end_eV": {"the_motion_of_all_that_left": 1.97, "the_motion_of_all_that_stayed": 10.29, "potential_energy": 18.06, "taken_up_by_friction": 19.67, "lost_in_changes_of_electronic_state": 0.08, "lost_by_the_total's_error": -0.08}, "some_steps": {"columns": ["fs", "the projectile's depth, Å", "its kinetic energy, eV", "its nearest atom, Å", "the slab's kinetic energy, eV", "the potential energy, eV"], "rows": [[0.8, -2.49, 50.03, "O 3.70", 0.0, -0.03], [5.0, -1.84, 50.01, "O 3.13", 0.0, -0.02], [9.2, -1.19, 49.56, "Al 2.57", 0.0, 0.43], [13.4, -0.55, 46.36, "Al 1.94", 0.09, 3.5], [18.6, 0.14, 20.62, "Al 1.37", 5.87, 23.59], [19.6, 0.23, 13.95, "Al 1.35", 10.8, 25.35], [33.1, 0.55, 2.32, "O 2.22", 30.08, 17.54], [52.9, 0.55, 2.14, "O 2.57", 20.0, 26.64], [102.1, -0.05, 1.39, "O 2.68", 12.51, 27.34], [124.8, -0.6, 1.76, "F 2.78", 13.33, 24.23], [146.2, -1.2, 1.9, "F 2.56", 12.87, 22.78], [187.4, -2.46, 2.0, "F 3.21", 11.73, 21.22], [228.0, null, null, null, 10.64, 19.99]]}}, "the_hardest_collision": {"about": "The step with the greatest force on the projectile, before anything had left. Its potential energy counts from the slab at rest and the projectile far away, and is a single point in each method on r²SCAN's structures.", "fs": 19.6, "depth_Å": 0.23, "nearest_atom": "Al", "distance_Å": 1.35, "r²SCAN_force_eV_per_Å": 85.7, "the_projectile's_kinetic_energy_eV": 13.95, "potential_energy_eV": {"r²SCAN": 25.35, "r²SCAN+rVV10": 25.2, "PBEsol": 24.55, "RPBE": 26.08}, "the_methods'_spread": "1.53 eV, which is 3% of the impact's energy"}, "starting_structure": {"about": "36 atoms at and beneath the first contact, relaxed in r²SCAN. All places are in Cartesian Å, with x and y from the aim, and z from the host's top. The line of flight crosses x = y = 0 at z = -0.03.", "cell": [[10.29, 10.699, 0.0], [-10.437, 10.699, 0.0], [0.0, 0.0, 25.4]], "r²SCAN_gap_on_these_k-points_eV": 4.71, "atoms": ["F -4.71 -1.56 -0.18", "O 2.89 -3.71 -0.84", "O 0.40 1.49 -0.87", "F -2.11 -0.26 -0.88", "O 0.26 -1.58 -1.13", "O 3.24 -1.29 -1.28", "O 1.58 4.22 -1.27", "O 3.26 1.75 -1.28", "O 0.10 -4.17 -1.32", "Al -0.39 0.07 -1.35", "O -2.63 -2.71 -1.50", "Al 1.64 2.46 -1.58", "Al 1.83 -2.42 -1.60", "Al -3.63 -1.20 -1.61", "Al -0.91 -2.86 -1.72", "O -4.80 0.34 -2.01", "Al 3.78 0.20 -2.06", "Al 0.26 5.03 -2.14", "Al -2.83 3.66 -2.23", "O -2.38 1.95 -2.45", "O -0.98 3.87 -2.54", "O -0.49 0.31 -3.12", "Al -3.58 0.93 -3.15", "Al -0.67 2.18 -3.32", "O -2.96 -0.76 -3.32", "O 1.20 2.37 -3.34", "O 1.94 -2.48 -3.35", "O -0.78 -2.59 -3.49", "O 3.07 0.20 -3.73", "Al -1.29 -0.98 -3.98", "Al 2.71 1.97 -4.27", "Al 0.74 -3.25 -4.49", "Al 2.64 -1.35 -4.73", "O -1.26 2.43 -5.04", "O 0.89 -1.55 -5.32", "O -1.63 -0.57 -5.68"]}, "run_times": ["r²SCAN relaxation in VASP (206 atoms): 4,001 s on 32 vCPUs (AMD EPYC).", "single points of a free atom or molecule in VASP, in several spin states (r²SCAN) (1 atoms): 32 s on 16 vCPUs (AMD EPYC).", "a leg of a r²SCAN trajectory in VASP, 5 runs (207 atoms): 7,176 to 8,367 s each on 32 vCPUs (AMD EPYC).", "single points in VASP (r²SCAN, r²SCAN+rVV10, PBEsol, RPBE), 2 runs (206 to 207 atoms): 693 to 878 s each on 32 vCPUs (AMD EPYC).", "single points of a free atom or molecule in VASP, in several spin states (r²SCAN, r²SCAN+rVV10, PBEsol, RPBE) (1 atoms): 54 s on 16 vCPUs (AMD EPYC).", "r²SCAN single point in VASP, with Bader's charges by critic2 (206 atoms): 301 s on 32 vCPUs (AMD EPYC)."]}